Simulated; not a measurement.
{"subject": "Diffusion of Cu along the Σ5 (001) twist boundary of Rh (fcc)", "series": ["Solutes and the host's own atoms diffusing along the Σ5 (001) twist boundary of Rh (fcc), in which the moving element changes", "Diffusion of Cu along grain boundaries of Rh (fcc), in which the boundary changes", "Diffusion of Cu along the Σ5 (001) twist boundary of metals, in which the host changes"], "method": "Plane-wave PAW r²SCAN, at a cutoff of 450 eV, with no spin–orbit coupling, zero-point energy, tunnelling or entropy. The periodic cell has 150 sites and one defect, 8.5 Å from its images. Its size is fixed, as are the atoms at its second boundary, 13.6 Å away on one side and 15.4 Å on the other side. The perfect crystal's cell has 108 sites, and meshes that are about as dense. A learned potential proposed the defect's forms and the hops between them, some of several atoms at once, within about 4.5 Å of the boundary. An optimiser of ours then relaxed on r²SCAN's forces the forms that might be lowest, and the forms and saddles of the lowest routes, aiming at 0.03 eV/Å, on 5 k-points and with a Gaussian smearing of 0.25 eV. Those runs had no spin. It passed by those of the host's hops that the potential, corrected by the case's DFT results, put about 0.3 eV or more under their route's top. Hops in which atoms pass from site to site in a ring round the cell were left out. Each relaxed hop was traced from end to end, in steps that move no atom by more than about 1 Å, so a short one may have no points but its ends and its top. No frequencies were calculated. Each energy is a single point on 27 k-points, with a search for lower electronic states, extrapolated from a smearing of 0.15 eV. There the program solves a few k-points and interpolates to the rest, and the search's trials take a coarser mesh. The other methods are such single points on r²SCAN's deciding structures, on 27 k-points, scaled to their own volume of Rh: PBEsol (360 eV, lengths × 0.9943) and RPBE (360 eV, lengths × 1.0142). Lengths, charges and moments are r²SCAN's. A route is a chain of hops that carries Cu on without end, at least partly along the named direction, and its migration barrier is its highest point over that defect's lowest form. A guest and its vacancy or extra atom travel together, within about half the cell's width, so routes on which they part are left out. Each activation energy counts from the lowest state in its own cell, so where the boundary binds the mover it can have a higher one than the crystal and still carry more. An activation energy adds the cost of forming that defect from the lowest state of Cu in the same cell, with the host's atoms taken from or given to the perfect crystal.", "known_errors": "In random cases without a gap, a second search, twice as hard and on another potential, changed the easiest direction's value by 0.03 eV on average (2% of the mean value), and by over 0.1 eV in 4 of 32, and the other direction's by 0.02 eV on average (1% of the mean value), and by over 0.1 eV in 3 of 32. In tests, mostly of metals' grain boundaries, a new search in a cell of about twice the area changed the easiest direction's value by 0.15 eV on average (8% of the mean value), and by over 0.1 eV in 7 of 12, and the other direction's by 0.13 eV on average (6% of the mean value), and by over 0.1 eV in 3 of 11. One ordered boundary or interface at 0 K isn't a real one, which is more disordered and has many routes.", "lab_check": "This sort missed its lab check, of activation energies in metals. Differences between guests in one metal were off by 0.41 eV, or 148% of their measured size. Differences between metals' self-diffusion were off by 0.50 eV, or 54% of their measured size. Most guests' measurements are of the triple product, which includes segregation, and were compared with the route's top over the guest in the perfect crystal. The median of three of our higher-energy boundaries stood for a polycrystal. Each was taken in its easiest direction, though a real polycrystal needs the harder ones too.", "clean_boundary": {"method": "r²SCAN", "crystal": "fcc", "sigma": 5, "disorientation_deg": 36.87, "energy_J_m2": 1.203, "excess_volume_A": 0.25, "work_of_separation_J_m2": 4.09, "roomiest_hole_radius_A": 2.0, "roomiest_hole_radius_in_the_bulk_A": 1.9, "repeat_in_coincidence_cells": 1, "found_by": "A search of 1,241 trials on interatomic potentials, ranked by the learned PET-MAD, varied the grains' slide, the boundary's number of atoms and its repeat, at the crystal's composition. r²SCAN relaxed the lowest candidates, and this is the lowest of those that ended soundly, or the simplest that ties with it. Another form lies within 3% of its energy."}, "in_the_perfect_crystal": [{"defect": "Cu on a site", "searched": {"PET-MAD": {"starts": 5, "forms": 1}, "r²SCAN": {"forms": 1}}, "forms": [{"form": "A", "Cu": {"neighbours_A": {"Rh": [2.68, 2.68, 2.68, 2.68, 2.68, 2.68, 2.68, 2.68, 2.68, 2.68, 2.68, 2.68]}, "next_atom_beyond_those_A": 3.79, "Voronoi_volume_A3": 13.6, "from_the_nearest_Rh_site_A": 0.0, "Bader_charge_e": 0.24}, "over_the_lowest_form_eV": {"r²SCAN": 0.0}}], "lowest_form_over_the_lowest_state_of_Cu_here_eV": {"r²SCAN": 0.0, "PBEsol": 0.0, "RPBE": 0.0}}, {"defect": "Cu in place of Rh, with one Rh vacancy", "searched": {"PET-MAD": {"starts": 20, "forms": 4, "paths": 6}, "r²SCAN": {"forms": 4, "paths": 2}}, "forms": [{"form": "A", "Cu": {"neighbours_A": {"Rh": [2.67, 2.67, 2.68, 2.68, 2.68, 2.68, 2.68, 2.68, 2.69, 2.69, 2.7, 2.7]}, "next_atom_beyond_those_A": 3.79, "Voronoi_volume_A3": 13.6, "from_the_nearest_Rh_site_A": 0.01, "Bader_charge_e": 0.23}, "emptiest_Rh_site_before_it_was_emptied": {"neighbours_A": {"Rh": [2.69, 2.69, 2.69, 2.69, 2.69, 2.69, 2.69, 2.69, 2.69, 2.69, 2.69, 2.69]}, "next_atom_beyond_those_A": 3.8, "Voronoi_volume_A3": 13.7}, "nearest_atom_to_that_site_now_A": 2.64, "Cu_to_that_A": 4.65, "over_the_lowest_form_eV": {"r²SCAN": 0.0}}, {"form": "B", "Cu": {"neighbours_A": {"Rh": [2.67, 2.67, 2.68, 2.68, 2.68, 2.68, 2.68, 2.68, 2.68, 2.68, 2.7, 2.72]}, "next_atom_beyond_those_A": 3.79, "Voronoi_volume_A3": 13.7, "from_the_nearest_Rh_site_A": 0.01, "Bader_charge_e": 0.25}, "emptiest_Rh_site_before_it_was_emptied": {"neighbours_A": {"Rh": [2.69, 2.69, 2.69, 2.69, 2.69, 2.69, 2.69, 2.69, 2.69, 2.69, 2.69, 2.69]}, "next_atom_beyond_those_A": 3.8, "Voronoi_volume_A3": 13.7}, "nearest_atom_to_that_site_now_A": 2.64, "Cu_to_that_A": 5.37, "over_the_lowest_form_eV": {"r²SCAN": 0.02}}, {"form": "C", "Cu": {"neighbours_A": {"Rh": [2.64, 2.64, 2.64, 2.64, 2.67, 2.67, 2.7, 2.7, 2.7, 2.7, 2.73]}, "next_atom_beyond_those_A": 3.72, "Voronoi_volume_A3": 14.6, "from_the_nearest_Rh_site_A": 0.05, "Bader_charge_e": 0.23}, "emptiest_Rh_site_before_it_was_emptied": {"neighbours_A": {"Rh": [2.69, 2.69, 2.69, 2.69, 2.69, 2.69, 2.69, 2.69, 2.69, 2.69, 2.69, 2.69]}, "next_atom_beyond_those_A": 3.8, "Voronoi_volume_A3": 13.7}, "nearest_atom_to_that_site_now_A": 2.64, "Cu_to_that_A": 2.64, "over_the_lowest_form_eV": {"r²SCAN": 0.03}}, {"form": "D", "Cu": {"neighbours_A": {"Rh": [2.67, 2.67, 2.67, 2.67, 2.68, 2.68, 2.68, 2.68, 2.69, 2.69, 2.69, 2.69]}, "next_atom_beyond_those_A": 3.78, "Voronoi_volume_A3": 13.6, "from_the_nearest_Rh_site_A": 0.01, "Bader_charge_e": 0.23}, "emptiest_Rh_site_before_it_was_emptied": {"neighbours_A": {"Rh": [2.69, 2.69, 2.69, 2.69, 2.69, 2.69, 2.69, 2.69, 2.69, 2.69, 2.69, 2.69]}, "next_atom_beyond_those_A": 3.8, "Voronoi_volume_A3": 13.7}, "nearest_atom_to_that_site_now_A": 2.64, "Cu_to_that_A": 3.79, "over_the_lowest_form_eV": {"r²SCAN": 0.09}}], "lowest_form_over_the_lowest_state_of_Cu_here_eV": {"r²SCAN": 1.79, "PBEsol": 2.02, "RPBE": 1.67}, "main_hops": [{"hop": 1, "between_forms": ["C", "C"], "atoms_that_move_A": [["Cu", 2.58]], "Cu_at_the_top": {"neighbours_A": {"Rh": [2.41, 2.41, 2.41, 2.42]}, "next_atom_beyond_those_A": 2.93, "Voronoi_volume_A3": 16.9, "Bader_charge_e": 0.28}, "top_over_its_two_ends_eV": {"r²SCAN": [0.89, 0.89]}, "top_over_the_lowest_form_eV": {"r²SCAN": 0.92}}, {"hop": 2, "between_forms": ["C", "C"], "atoms_that_move_A": [["Rh", 2.62]], "Rh_at_the_top": {"neighbours_A": {"Cu": [2.42], "Rh": [2.43, 2.47, 2.5, 2.83, 2.83, 2.99, 2.99]}, "next_atom_beyond_those_A": 3.45, "Voronoi_volume_A3": 17.1, "Bader_charge_e": 0.04}, "top_over_its_two_ends_eV": {"r²SCAN": [1.63, 1.63]}, "top_over_the_lowest_form_eV": {"r²SCAN": 1.65}}], "lowest_route_in_any_direction": {"hops_in_a_repeat": 4, "repeat_A": 2.69, "highest_hop": 2, "migration_barrier_eV": {"r²SCAN": 1.65, "PBEsol": 1.76, "RPBE": 1.54}}}, {"defect": "Cu as an interstitial, or on a site beside an interstitial Rh atom", "not_calculated": "The learned potential put this defect's forms, and any routes that it found, over 1 eV above another's."}], "at_the_boundary": [{"defect": "Cu on a site", "searched": {"PET-MAD": {"starts": 36, "forms": 20}, "r²SCAN": {"forms": 11}}, "forms": [{"form": "A", "Cu": {"height_A": 1.15, "neighbours_A": {"Rh": [2.45, 2.61, 2.61, 2.63, 2.64, 2.65, 2.65, 2.68, 2.73, 2.75]}, "next_atom_beyond_those_A": 3.44, "Voronoi_volume_A3": 14.3, "from_the_nearest_Rh_site_A": 0.04, "Bader_charge_e": 0.21}, "over_the_lowest_form_eV": {"r²SCAN": 0.0}}, {"form": "B", "Cu": {"height_A": 0.89, "neighbours_A": {"Rh": [2.73, 2.73, 2.73, 2.73, 2.76, 2.76, 2.76, 2.77, 2.79, 2.79, 2.8, 2.8]}, "next_atom_beyond_those_A": 3.79, "Voronoi_volume_A3": 15.2, "from_the_nearest_Rh_site_A": 0.01, "Bader_charge_e": 0.23}, "over_the_lowest_form_eV": {"r²SCAN": 0.03}}], "lowest_form_over_the_lowest_state_of_Cu_here_eV": {"r²SCAN": 0.0, "PBEsol": 0.0, "RPBE": 0.0}}, {"defect": "Cu in place of Rh, with one Rh vacancy", "searched": {"PET-MAD": {"starts": 292, "forms": 319, "paths": 544}, "r²SCAN": {"forms": 57, "paths": 22, "further_tops_looked_at": 6}}, "forms": [{"form": "A", "Cu": {"height_A": 1.12, "neighbours_A": {"Rh": [2.48, 2.59, 2.6, 2.64, 2.64, 2.65, 2.67, 2.71, 2.72, 2.74, 2.79]}, "next_atom_beyond_those_A": 3.71, "Voronoi_volume_A3": 13.8, "from_the_nearest_Rh_site_A": 0.12, "Bader_charge_e": 0.2}, "emptiest_Rh_site_before_it_was_emptied": {"height_A": 1.15, "neighbours_A": {"Rh": [2.46, 2.63, 2.64, 2.64, 2.65, 2.66, 2.66, 2.7, 2.72, 2.78]}, "next_atom_beyond_those_A": 3.43, "Voronoi_volume_A3": 14.5}, "nearest_atom_to_that_site_now_A": 1.61, "Cu_to_that_A": 3.71, "host_atoms_well_off_their_sites": 1, "over_the_lowest_form_eV": {"r²SCAN": 0.0}}, {"form": "B", "Cu": {"height_A": 1.12, "neighbours_A": {"Rh": [2.48, 2.59, 2.6, 2.64, 2.64, 2.65, 2.67, 2.7, 2.73, 2.73, 2.79]}, "next_atom_beyond_those_A": 3.71, "Voronoi_volume_A3": 13.8, "from_the_nearest_Rh_site_A": 0.13, "Bader_charge_e": 0.2}, "emptiest_Rh_site_before_it_was_emptied": {"height_A": 1.15, "neighbours_A": {"Rh": [2.47, 2.63, 2.64, 2.64, 2.65, 2.66, 2.66, 2.7, 2.72, 2.77]}, "next_atom_beyond_those_A": 3.42, "Voronoi_volume_A3": 14.5}, "nearest_atom_to_that_site_now_A": 1.61, "Cu_to_that_A": 3.71, "host_atoms_well_off_their_sites": 1, "over_the_lowest_form_eV": {"r²SCAN": 0.01}}, {"form": "C", "Cu": {"height_A": 1.12, "neighbours_A": {"Rh": [2.46, 2.57, 2.62, 2.62, 2.64, 2.69, 2.7, 2.72, 2.75]}, "next_atom_beyond_those_A": 3.23, "Voronoi_volume_A3": 15.6, "from_the_nearest_Rh_site_A": 0.11, "Bader_charge_e": 0.21}, "emptiest_Rh_site_before_it_was_emptied": {"height_A": 1.15, "neighbours_A": {"Rh": [2.46, 2.63, 2.64, 2.64, 2.65, 2.66, 2.66, 2.7, 2.72, 2.78]}, "next_atom_beyond_those_A": 3.42, "Voronoi_volume_A3": 14.5}, "nearest_atom_to_that_site_now_A": 2.28, "Cu_to_that_A": 2.64, "over_the_lowest_form_eV": {"r²SCAN": 0.17}}, {"form": "D", "Cu": {"height_A": 1.12, "neighbours_A": {"Rh": [2.45, 2.57, 2.62, 2.62, 2.63, 2.69, 2.71, 2.72, 2.75]}, "next_atom_beyond_those_A": 3.22, "Voronoi_volume_A3": 15.6, "from_the_nearest_Rh_site_A": 0.11, "Bader_charge_e": 0.21}, "emptiest_Rh_site_before_it_was_emptied": {"height_A": 1.14, "neighbours_A": {"Rh": [2.47, 2.63, 2.64, 2.64, 2.65, 2.66, 2.66, 2.7, 2.73, 2.77]}, "next_atom_beyond_those_A": 3.42, "Voronoi_volume_A3": 14.5}, "nearest_atom_to_that_site_now_A": 2.29, "Cu_to_that_A": 2.64, "over_the_lowest_form_eV": {"r²SCAN": 0.17}}, {"form": "E", "Cu": {"height_A": 1.12, "neighbours_A": {"Rh": [2.45, 2.57, 2.62, 2.62, 2.63, 2.69, 2.7, 2.71, 2.75]}, "next_atom_beyond_those_A": 3.25, "Voronoi_volume_A3": 15.6, "from_the_nearest_Rh_site_A": 0.1, "Bader_charge_e": 0.21}, "emptiest_Rh_site_before_it_was_emptied": {"height_A": 1.15, "neighbours_A": {"Rh": [2.46, 2.63, 2.64, 2.64, 2.65, 2.66, 2.66, 2.7, 2.73, 2.78]}, "next_atom_beyond_those_A": 3.42, "Voronoi_volume_A3": 14.5}, "nearest_atom_to_that_site_now_A": 2.29, "Cu_to_that_A": 2.65, "over_the_lowest_form_eV": {"r²SCAN": 0.17}}, {"form": "F", "Cu": {"height_A": 1.12, "neighbours_A": {"Rh": [2.46, 2.57, 2.62, 2.62, 2.63, 2.69, 2.7, 2.71, 2.75]}, "next_atom_beyond_those_A": 3.22, "Voronoi_volume_A3": 15.6, "from_the_nearest_Rh_site_A": 0.11, "Bader_charge_e": 0.21}, "emptiest_Rh_site_before_it_was_emptied": {"height_A": 1.15, "neighbours_A": {"Rh": [2.46, 2.63, 2.64, 2.64, 2.65, 2.66, 2.66, 2.7, 2.72, 2.78]}, "next_atom_beyond_those_A": 3.43, "Voronoi_volume_A3": 14.5}, "nearest_atom_to_that_site_now_A": 2.29, "Cu_to_that_A": 2.65, "over_the_lowest_form_eV": {"r²SCAN": 0.17}}], "lowest_form_over_the_lowest_state_of_Cu_here_eV": {"r²SCAN": 1.26, "PBEsol": 1.41, "RPBE": 1.16}, "main_hops": [{"hop": 1, "between_forms": ["one that isn't listed", "C"], "atoms_that_move_A": [["Rh", 2.03], ["Rh", 1.24]], "Rh_at_the_top": {"height_A": 0.13, "neighbours_A": {"Rh": [2.61, 2.61, 2.64, 2.92, 2.96, 3.0, 3.15, 3.18], "Cu": [2.71]}, "next_atom_beyond_those_A": 3.37, "Voronoi_volume_A3": 18.2, "Bader_charge_e": 0.03}, "top_over_the_lowest_form_eV": {"r²SCAN": 0.51}}, {"hop": 2, "between_forms": ["one that isn't listed", "F"], "atoms_that_move_A": [["Rh", 2.03], ["Rh", 1.24]], "Rh_at_the_top": {"height_A": 0.14, "neighbours_A": {"Rh": [2.6, 2.6, 2.64, 2.92, 2.98, 3.0, 3.17, 3.17], "Cu": [2.71]}, "next_atom_beyond_those_A": 3.35, "Voronoi_volume_A3": 18.3, "Bader_charge_e": 0.03}, "top_over_the_lowest_form_eV": {"r²SCAN": 0.52}}, {"hop": 3, "between_forms": ["one that isn't listed", "E"], "atoms_that_move_A": [["Rh", 2.04], ["Rh", 1.26]], "Rh_at_the_top": {"height_A": 0.13, "neighbours_A": {"Rh": [2.6, 2.6, 2.64, 2.94, 2.95, 3.01, 3.18, 3.18], "Cu": [2.72]}, "next_atom_beyond_those_A": 3.37, "Voronoi_volume_A3": 18.3, "Bader_charge_e": 0.03}, "top_over_the_lowest_form_eV": {"r²SCAN": 0.53}}, {"hop": 4, "between_forms": ["one that isn't listed", "D"], "atoms_that_move_A": [["Rh", 2.04], ["Rh", 1.25]], "Rh_at_the_top": {"height_A": 0.12, "neighbours_A": {"Rh": [2.6, 2.6, 2.64, 2.93, 2.97, 3.01, 3.16, 3.19], "Cu": [2.7]}, "next_atom_beyond_those_A": 3.38, "Voronoi_volume_A3": 18.3, "Bader_charge_e": 0.03}, "top_over_the_lowest_form_eV": {"r²SCAN": 0.53}}, {"hop": 5, "between_forms": ["C", "D"], "atoms_that_move_A": [["Cu", 2.59]], "Cu_at_the_top": {"height_A": 0.93, "neighbours_A": {"Rh": [2.45, 2.46, 2.47, 2.47]}, "next_atom_beyond_those_A": 2.95, "Voronoi_volume_A3": 17.4, "Bader_charge_e": 0.25}, "top_over_its_two_ends_eV": {"r²SCAN": [0.37, 0.37]}, "top_over_the_lowest_form_eV": {"r²SCAN": 0.54}}, {"hop": 6, "between_forms": ["F", "E"], "atoms_that_move_A": [["Cu", 2.61]], "Cu_at_the_top": {"height_A": 0.93, "neighbours_A": {"Rh": [2.45, 2.46, 2.47, 2.47]}, "next_atom_beyond_those_A": 2.94, "Voronoi_volume_A3": 17.4, "Bader_charge_e": 0.25}, "top_over_its_two_ends_eV": {"r²SCAN": [0.37, 0.37]}, "top_over_the_lowest_form_eV": {"r²SCAN": 0.54}}], "lowest_route_along_[310]": {"hops_in_a_repeat": 13, "repeat_A": {"[310]": 6.01, "[-130]": 0.0}, "highest_hop": 6, "migration_barrier_eV": {"r²SCAN": 0.54, "PBEsol": 0.58, "RPBE": 0.46}}, "lowest_route_along_[-130]": {"hops_in_a_repeat": 13, "repeat_A": {"[310]": 0.0, "[-130]": 6.01}, "highest_hop": 5, "migration_barrier_eV": {"r²SCAN": 0.54, "PBEsol": 0.57, "RPBE": 0.46}}}, {"defect": "Cu as an interstitial, or on a site beside an interstitial Rh atom", "searched": {"PET-MAD": {"starts": 260, "forms": 160, "paths": 1408}, "r²SCAN": {"forms": 23, "paths": 18, "further_tops_looked_at": 34}}, "forms": [{"form": "A", "Cu": {"height_A": 0.95, "neighbours_A": {"Rh": [2.37, 2.37, 2.37, 2.5, 2.5, 2.56, 2.57, 2.84, 2.84]}, "next_atom_beyond_those_A": 3.38, "Voronoi_volume_A3": 13.1, "from_the_nearest_Rh_site_A": 1.4, "Bader_charge_e": 0.19}, "host_atoms_well_off_their_sites": 5, "over_the_lowest_form_eV": {"r²SCAN": 0.0}}, {"form": "B", "Cu": {"height_A": 0.95, "neighbours_A": {"Rh": [2.36, 2.37, 2.37, 2.5, 2.5, 2.56, 2.57, 2.84, 2.84]}, "next_atom_beyond_those_A": 3.37, "Voronoi_volume_A3": 13.1, "from_the_nearest_Rh_site_A": 1.4, "Bader_charge_e": 0.19}, "host_atoms_well_off_their_sites": 5, "over_the_lowest_form_eV": {"r²SCAN": 0.01}}, {"form": "C", "Cu": {"height_A": 0.95, "neighbours_A": {"Rh": [2.37, 2.37, 2.37, 2.5, 2.5, 2.57, 2.57, 2.84, 2.84]}, "next_atom_beyond_those_A": 3.37, "Voronoi_volume_A3": 13.1, "from_the_nearest_Rh_site_A": 1.39, "Bader_charge_e": 0.19}, "host_atoms_well_off_their_sites": 5, "over_the_lowest_form_eV": {"r²SCAN": 0.01}}, {"form": "D", "Cu": {"height_A": 0.94, "neighbours_A": {"Rh": [2.37, 2.37, 2.37, 2.5, 2.5, 2.57, 2.57, 2.84, 2.84]}, "next_atom_beyond_those_A": 3.36, "Voronoi_volume_A3": 13.1, "from_the_nearest_Rh_site_A": 1.39, "Bader_charge_e": 0.19}, "host_atoms_well_off_their_sites": 5, "over_the_lowest_form_eV": {"r²SCAN": 0.05}}, {"form": "E", "Cu": {"height_A": 0.7, "neighbours_A": {"Rh": [2.42, 2.45, 2.46, 2.5, 2.54, 2.64, 2.65, 2.7, 2.9, 2.98]}, "next_atom_beyond_those_A": 3.08, "Voronoi_volume_A3": 13.6, "from_the_nearest_Rh_site_A": 0.97, "Bader_charge_e": 0.21}, "Rh_atom_farthest_off_a_site": {"height_A": 0.58, "neighbours_A": {"Rh": [2.37, 2.51, 2.52, 2.54, 2.55, 2.57, 2.6, 2.72, 3.07], "Cu": [2.42]}, "next_atom_beyond_those_A": 3.49, "Voronoi_volume_A3": 13.0, "from_the_nearest_Rh_site_A": 1.47}, "Cu_to_that_A": 2.42, "host_atoms_well_off_their_sites": 2, "over_the_lowest_form_eV": {"r²SCAN": 0.52}}], "lowest_form_over_the_lowest_state_of_Cu_here_eV": {"r²SCAN": 1.21, "PBEsol": 1.29, "RPBE": 1.13}, "main_hops": [{"hop": 1, "between_forms": ["one that isn't listed", "one that isn't listed"], "atoms_that_move_A": [["Rh", 1.71], ["Cu", 1.7], ["Rh", 1.33], ["Rh", 1.03]], "Cu_at_the_top": {"height_A": 1.21, "neighbours_A": {"Rh": [2.41, 2.44, 2.48, 2.49, 2.52, 2.55, 2.57, 2.67, 2.8]}, "next_atom_beyond_those_A": 3.17, "Voronoi_volume_A3": 13.2, "Bader_charge_e": 0.2}, "top_over_the_lowest_form_eV": {"r²SCAN": 0.61}}, {"hop": 2, "between_forms": ["B", "E"], "atoms_that_move_A": [["Cu", 2.15], ["Rh", 2.07], ["Rh", 1.88], ["Rh", 1.15], ["Rh", 0.97]], "Cu_at_the_top": {"height_A": 0.92, "neighbours_A": {"Rh": [2.43, 2.47, 2.49, 2.5, 2.51, 2.75, 2.8, 2.82, 2.84, 2.88, 2.97]}, "next_atom_beyond_those_A": 3.25, "Voronoi_volume_A3": 13.8, "Bader_charge_e": 0.22}, "top_over_its_two_ends_eV": {"r²SCAN": [0.6, 0.09]}, "top_over_the_lowest_form_eV": {"r²SCAN": 0.61}}, {"hop": 3, "between_forms": ["one that isn't listed", "one that isn't listed"], "atoms_that_move_A": [["Cu", 1.33], ["Rh", 1.23], ["Rh", 0.81]], "Cu_at_the_top": {"height_A": 0.06, "neighbours_A": {"Rh": [2.27, 2.29, 2.32, 2.34, 2.43, 2.47, 2.49, 2.51]}, "next_atom_beyond_those_A": 2.87, "Voronoi_volume_A3": 11.1, "Bader_charge_e": 0.13}, "top_over_the_lowest_form_eV": {"r²SCAN": 0.61}}, {"hop": 4, "between_forms": ["one that isn't listed", "one that isn't listed"], "atoms_that_move_A": [["Cu", 1.48], ["Rh", 1.19], ["Rh", 1.17]], "Cu_at_the_top": {"height_A": 0.0, "neighbours_A": {"Rh": [2.27, 2.28, 2.33, 2.33, 2.45, 2.45, 2.5, 2.5, 2.94, 2.94]}, "next_atom_beyond_those_A": 3.84, "Voronoi_volume_A3": 11.1, "Bader_charge_e": 0.13}, "top_over_the_lowest_form_eV": {"r²SCAN": 0.61}}], "lowest_route_along_[310]": {"hops_in_a_repeat": 18, "repeat_A": {"[310]": 6.01, "[-130]": 6.01}, "highest_hop": 4, "migration_barrier_eV": {"r²SCAN": 0.61, "PBEsol": 0.61, "RPBE": 0.61}}, "lowest_route_along_[-130]": {"hops_in_a_repeat": 18, "repeat_A": {"[310]": 6.01, "[-130]": 6.01}, "highest_hop": 4, "migration_barrier_eV": {"r²SCAN": 0.61, "PBEsol": 0.61, "RPBE": 0.61}}}], "result": {"in the perfect crystal": {"carried_in_r²SCAN_by": "Cu in place of Rh, with one Rh vacancy", "activation_energy_eV": {"r²SCAN": 3.44, "PBEsol": 3.78, "RPBE": 3.21}}, "along [310]": {"carried_in_r²SCAN_by": "Cu in place of Rh, with one Rh vacancy", "activation_energy_eV": {"r²SCAN": 1.8, "PBEsol": 1.91, "RPBE": 1.62}}, "along [-130]": {"carried_in_r²SCAN_by": "Cu in place of Rh, with one Rh vacancy", "activation_energy_eV": {"r²SCAN": 1.8, "PBEsol": 1.91, "RPBE": 1.62}}, "segregation_energy_eV_negative_if_bound": {"r²SCAN": -0.21, "PBEsol": -0.24, "RPBE": -0.2}, "easiest_top_over_the_lowest_state_in_the_perfect_crystal_eV": {"r²SCAN": 1.59, "PBEsol": 1.67, "RPBE": 1.43}, "easiest_direction_less_the_perfect_crystal_eV": {"r²SCAN": -1.64, "PBEsol": -1.87, "RPBE": -1.59}, "agreement": "The methods agree on the sign. In r²SCAN, PBEsol and RPBE the activation energy is lower along the boundary. They span 0.28 eV, or 15% of the largest.", "with_the_segregation_energy_counted": {"about": "That difference plus the segregation energy is the change in the activation energy of the flux of Cu, while it's dilute and in equilibrium with the perfect crystal. A strongly bound one soon fills its sites, and then gains less.", "easiest_direction_less_the_perfect_crystal_eV": {"r²SCAN": -1.85, "PBEsol": -2.11, "RPBE": -1.79}, "agreement": "The methods agree on the sign. In r²SCAN, PBEsol and RPBE that flux has a lower activation energy along the boundary. They span 0.32 eV, or 15% of the largest."}, "log10_rates": {"about": "The common logarithm of (kT/h) exp(−E/kT), per second, with that activation energy as E. The prefactor is assumed, and entropies and correlation are left out, so it may be off by a few powers of ten.", "at_100_C": {"easiest direction": {"r²SCAN": -11.4, "PBEsol": -12.9, "RPBE": -9.0, "spread": 3.9}, "perfect crystal": {"r²SCAN": -33.6, "PBEsol": -38.2, "RPBE": -30.5, "spread": 7.7}}, "at_400_C": {"easiest direction": {"r²SCAN": -0.3, "PBEsol": -1.2, "RPBE": 1.0, "spread": 2.2}, "perfect crystal": {"r²SCAN": -12.6, "PBEsol": -15.2, "RPBE": -10.9, "spread": 4.3}}}}, "structures": {"of": "Cu in place of Rh, with one Rh vacancy, at the boundary, relaxed in r²SCAN", "cell_A": [[6.0093, 6.0093, 0.0], [-6.0093, 6.0093, 0.0], [-1.7949, 2.9904, 29.013]], "boundary_at_z_A": 14.51, "symbols": "Rh Rh Rh Rh Rh Rh Rh Rh Rh Rh Rh Rh Rh Rh Rh Rh Rh Rh Rh Rh Rh Rh Rh Rh Rh Rh Rh Rh Rh Rh Rh Rh Rh Rh Rh Rh Rh Rh Rh Rh Rh Rh Rh Rh Rh Rh Rh Rh Rh Rh Rh Rh Rh Rh Rh Rh Rh Rh Rh Rh Rh Rh Rh Rh Rh Rh Rh Rh Rh Rh Rh Rh Rh Rh Rh Rh Rh Rh Rh Rh Rh Rh Rh Rh Rh Rh Rh Rh Rh Rh Rh Rh Rh Rh Rh Rh Rh Rh Rh Rh Rh Rh Rh Rh Rh Rh Rh Rh Rh Rh Rh Rh Rh Rh Rh Rh Rh Rh Rh Rh Rh Rh Rh Rh Rh Rh Rh Rh Rh Rh Rh Rh Rh Rh Rh Rh Rh Rh Rh Rh Rh Rh Rh Rh Rh Rh Rh Rh Cu", "lowest_form_A": [[1.2, 3.61, 0.05], [4.21, 0.6, 1.85], [1.78, 5.39, 2.1], [0.62, 1.82, 2.1], [5.42, 4.19, 2.1], [2.99, 3.03, 2.1], [1.83, 5.38, 28.81], [4.2, 4.18, 28.82], [0.62, 3.02, 28.82], [2.99, 7.82, 28.82], [1.2, 9.62, 0.05], [4.21, 6.61, 1.85], [1.78, 11.4, 2.1], [0.62, 7.83, 2.1], [5.42, 10.2, 2.1], [2.99, 9.04, 2.1], [1.83, 11.4, 28.81], [4.2, 10.19, 28.82], [0.62, 9.03, 28.82], [2.99, 13.83, 28.82], [4.8, 2.41, 3.92], [3.61, 4.84, 3.92], [2.41, 1.22, 3.92], [-0.02, 6.03, 3.92], [1.2, 3.63, 3.96], [5.4, 4.25, 5.84], [0.59, 1.83, 5.84], [3.01, 3.04, 5.84], [4.2, 6.65, 5.85], [1.8, 5.46, 5.85], [4.8, 2.47, 7.76], [-0.02, 6.07, 7.75], [2.4, 1.26, 7.75], [3.59, 4.86, 7.75], [1.19, 3.66, 7.75], [4.21, 6.68, 9.66], [1.79, 5.48, 9.66], [0.6, 1.88, 9.67], [5.4, 4.28, 9.65], [2.98, 3.07, 9.66], [4.76, 2.51, 11.55], [-0.02, 6.09, 11.57], [2.4, 7.29, 11.53], [3.58, 4.88, 11.57], [1.18, 3.71, 11.59], [3.0, 3.08, 13.57], [4.21, 6.74, 13.36], [1.82, 5.57, 13.49], [4.84, 2.32, 15.46], [1.21, 7.04, 15.63], [3.55, 5.75, 15.57], [-0.66, 4.38, 13.62], [1.21, 3.8, 15.26], [-0.58, 6.49, 17.43], [0.61, 2.9, 17.52], [4.21, 4.06, 17.42], [3.04, 7.67, 17.41], [1.79, 5.22, 17.42], [2.43, 3.5, 19.36], [0.0, 4.72, 19.36], [3.62, 5.91, 19.33], [-1.2, 2.29, 19.35], [1.22, 7.11, 19.34], [4.22, 4.11, 21.25], [3.02, 7.73, 21.26], [0.61, 2.93, 21.26], [1.82, 5.33, 21.25], [-0.58, 6.53, 21.26], [-1.2, 2.34, 23.16], [2.42, 3.54, 23.16], [0.02, 4.75, 23.16], [1.21, 7.16, 23.16], [3.62, 5.94, 23.16], [-0.59, 6.57, 25.07], [3.02, 7.76, 25.07], [4.22, 4.16, 25.07], [0.6, 2.96, 25.07], [1.81, 5.37, 25.07], [2.41, 3.58, 26.95], [3.62, 5.99, 26.99], [0.0, 4.79, 26.99], [1.2, 7.18, 26.99], [-1.19, 8.37, 26.99], [4.8, 8.42, 3.93], [3.61, 10.85, 3.92], [2.41, 7.22, 3.92], [-0.01, 12.04, 3.92], [1.2, 9.63, 3.96], [5.4, 10.26, 5.84], [0.59, 7.84, 5.85], [3.01, 9.05, 5.84], [4.2, 12.66, 5.84], [1.8, 11.46, 5.84], [4.81, 8.46, 7.75], [-0.0, 12.07, 7.75], [2.4, 7.27, 7.76], [3.6, 10.87, 7.75], [1.2, 9.67, 7.76], [4.19, 12.68, 9.66], [1.79, 11.51, 9.67], [0.6, 7.88, 9.66], [5.41, 10.3, 9.66], [3.0, 9.11, 9.65], [4.82, 8.53, 11.55], [0.0, 12.1, 11.57], [2.38, 13.32, 11.59], [3.61, 10.91, 11.59], [1.2, 9.72, 11.56], [3.02, 9.08, 13.35], [-0.65, 10.3, 13.38], [0.58, 7.93, 13.38], [4.2, 12.75, 13.38], [1.79, 11.46, 13.57], [4.9, 8.36, 15.43], [1.3, 13.13, 15.6], [3.65, 11.83, 15.6], [0.05, 10.74, 15.67], [2.4, 9.51, 15.67], [-0.59, 12.54, 17.42], [0.6, 8.89, 17.45], [4.26, 10.1, 17.43], [3.05, 13.73, 17.42], [1.84, 11.34, 17.47], [2.43, 9.51, 19.34], [0.01, 10.72, 19.35], [3.63, 11.93, 19.35], [-1.18, 8.31, 19.35], [1.22, 13.12, 19.36], [4.21, 10.14, 21.25], [3.02, 13.73, 21.26], [0.63, 8.93, 21.24], [1.8, 11.34, 21.25], [-0.6, 12.53, 21.26], [-1.2, 8.35, 23.16], [2.42, 9.55, 23.16], [0.02, 10.75, 23.16], [1.21, 13.16, 23.16], [3.62, 11.95, 23.16], [-0.59, 12.57, 25.07], [3.01, 13.77, 25.07], [4.22, 10.17, 25.07], [0.6, 8.97, 25.07], [1.81, 11.38, 25.07], [2.41, 9.59, 26.95], [3.62, 12.0, 26.99], [0.0, 10.8, 26.99], [1.2, 13.19, 26.99], [-1.19, 14.38, 26.99], [0.55, 1.94, 13.38]], "top_of_the_easiest_route_A": [[1.2, 3.61, 0.05], [4.21, 0.6, 1.85], [1.78, 5.39, 2.1], [0.62, 1.82, 2.1], [5.42, 4.19, 2.1], [2.99, 3.03, 2.1], [1.83, 5.38, 28.81], [4.2, 4.18, 28.82], [0.62, 3.02, 28.82], [2.99, 7.82, 28.82], [1.2, 9.62, 0.05], [4.21, 6.61, 1.85], [1.78, 11.4, 2.1], [0.62, 7.83, 2.1], [5.42, 10.2, 2.1], [2.99, 9.04, 2.1], [1.83, 11.4, 28.81], [4.2, 10.19, 28.82], [0.62, 9.03, 28.82], [2.99, 13.83, 28.82], [4.8, 2.39, 3.92], [3.61, 4.82, 3.92], [2.41, 1.2, 3.92], [-0.01, 6.01, 3.92], [1.2, 3.61, 3.96], [5.4, 4.21, 5.84], [0.6, 1.8, 5.84], [3.01, 3.0, 5.84], [4.21, 6.61, 5.84], [1.81, 5.42, 5.84], [4.81, 2.4, 7.74], [0.0, 6.01, 7.74], [2.41, 1.21, 7.74], [3.6, 4.8, 7.74], [1.2, 3.61, 7.75], [4.2, 6.61, 9.64], [1.8, 5.42, 9.65], [0.6, 1.81, 9.65], [5.41, 4.21, 9.65], [3.0, 3.01, 9.65], [4.82, 2.4, 11.53], [0.02, 6.01, 11.56], [2.4, 7.21, 11.57], [3.6, 4.81, 11.56], [1.21, 3.62, 11.56], [3.03, 2.98, 13.37], [-0.62, 4.2, 13.38], [0.57, 1.84, 13.38], [4.22, 6.63, 13.38], [1.8, 5.43, 13.62], [4.87, 2.37, 15.45], [3.57, 6.02, 15.66], [0.04, 4.86, 15.66], [2.39, 3.63, 15.65], [-0.57, 6.62, 17.43], [0.58, 3.0, 17.44], [4.22, 4.19, 17.45], [3.02, 7.81, 17.51], [1.79, 5.44, 17.47], [2.41, 3.59, 19.35], [-0.0, 4.8, 19.36], [3.62, 6.0, 19.37], [-1.19, 2.4, 19.37], [1.2, 7.2, 19.37], [4.2, 4.2, 21.27], [3.01, 7.79, 21.27], [0.6, 2.98, 21.26], [1.79, 5.39, 21.27], [-0.6, 6.6, 21.28], [-1.2, 2.39, 23.17], [2.41, 3.59, 23.17], [0.01, 4.8, 23.18], [1.2, 7.21, 23.17], [3.61, 5.99, 23.17], [-0.6, 6.6, 25.08], [3.01, 7.8, 25.07], [4.22, 4.2, 25.08], [0.6, 2.99, 25.08], [1.8, 5.41, 25.08], [2.41, 3.6, 26.96], [3.62, 6.01, 26.99], [0.0, 4.81, 26.99], [1.19, 7.2, 26.99], [-1.19, 8.39, 27.0], [4.8, 8.4, 3.92], [3.61, 10.83, 3.92], [2.41, 7.21, 3.92], [-0.01, 12.02, 3.92], [1.2, 9.62, 3.96], [5.4, 10.22, 5.84], [0.6, 7.8, 5.84], [3.01, 9.01, 5.84], [4.21, 12.62, 5.84], [1.8, 11.43, 5.84], [4.81, 8.41, 7.74], [-0.0, 12.02, 7.74], [2.41, 7.22, 7.74], [3.6, 10.81, 7.74], [1.2, 9.62, 7.74], [4.2, 12.62, 9.64], [1.8, 11.42, 9.65], [0.61, 7.81, 9.64], [5.41, 10.22, 9.64], [2.99, 9.02, 9.64], [4.8, 8.42, 11.53], [0.0, 12.02, 11.56], [2.4, 13.21, 11.56], [3.59, 10.82, 11.56], [1.21, 9.62, 11.58], [3.04, 9.03, 13.41], [-0.62, 10.2, 13.37], [0.57, 7.8, 13.41], [4.22, 12.63, 13.38], [1.81, 11.4, 13.61], [4.76, 8.43, 15.44], [1.22, 13.18, 15.65], [3.58, 11.94, 15.65], [0.06, 10.78, 15.66], [-0.6, 12.62, 17.45], [0.6, 9.0, 17.51], [4.19, 10.18, 17.43], [3.04, 13.81, 17.44], [1.83, 11.36, 17.47], [2.41, 9.6, 19.37], [-0.0, 10.81, 19.37], [3.62, 12.01, 19.36], [-1.2, 8.4, 19.37], [1.21, 13.21, 19.35], [4.21, 10.21, 21.27], [3.01, 13.82, 21.26], [0.6, 9.01, 21.27], [1.82, 11.42, 21.27], [-0.58, 12.6, 21.27], [-1.2, 8.41, 23.17], [2.41, 9.61, 23.17], [0.01, 10.81, 23.17], [1.21, 13.22, 23.17], [3.61, 12.01, 23.18], [-0.6, 12.61, 25.08], [3.01, 13.81, 25.08], [4.22, 10.21, 25.08], [0.6, 9.0, 25.07], [1.8, 11.42, 25.08], [2.41, 9.61, 26.96], [3.62, 12.01, 26.99], [0.0, 10.82, 26.99], [1.19, 13.21, 26.99], [-1.2, 14.4, 27.0], [1.81, 8.41, 15.44]]}, "run_times": ["search for forms and paths on the learned potential PET-MAD, 25 runs (107 to 151 atoms): 3 to 1,201 s each on 8 vCPUs (AMD EPYC, Intel Xeon).", "search for forms and paths on the learned potential PET-MAD, 2 runs (149 to 151 atoms): 1,999 to 6,402 s each on 16 vCPUs (AMD EPYC, Intel Xeon).", "force constants on the learned potential PET-MAD, from which DFT's optimiser starts, 38 runs (149 to 151 atoms): 49 to 271 s each on 8 vCPUs (AMD EPYC, Intel Xeon).", "r²SCAN relaxations of forms, paths and saddles in the DFT code, 46 runs (149 to 151 atoms): 11 to 181 s each on one H100.", "r²SCAN single point, with a search for lower electronic states, in the DFT code, 30 runs (107 to 151 atoms): 35 to 113 s each on one H100.", "PBEsol stresses of the perfect crystal, for its lattice, in the DFT code (1 atoms): 6 s on 16 vCPUs (AMD EPYC).", "PBEsol single point, with a search for lower electronic states, in the DFT code, 12 runs (149 to 151 atoms): 29 to 44 s each on one H100.", "RPBE stresses of the perfect crystal, for its lattice, in the DFT code (1 atoms): 5 s on 16 vCPUs (AMD EPYC).", "RPBE single point, with a search for lower electronic states, in the DFT code, 12 runs (149 to 151 atoms): 29 to 37 s each on one H100.", "r²SCAN single point, with a search for lower electronic states, in the DFT code, 2 runs (108 to 150 atoms): 39 to 83 s each on one H200.", "PBEsol single point, with a search for lower electronic states, in the DFT code (150 atoms): 30 s on one H200.", "RPBE single point, with a search for lower electronic states, in the DFT code (150 atoms): 29 s on one H200.", "r²SCAN relaxations of forms, paths and saddles in the DFT code, 6 runs (107 to 108 atoms): 240 to 725 s each on 8 vCPUs (AMD EPYC, Intel Xeon).", "PBEsol single point, with a search for lower electronic states, in the DFT code, 5 runs (107 to 108 atoms): 139 to 588 s each on 8 vCPUs (AMD EPYC, AMD EPYC 9755, Intel Xeon).", "RPBE single point, with a search for lower electronic states, in the DFT code, 5 runs (107 to 108 atoms): 259 to 729 s each on 8 vCPUs (AMD EPYC, AMD EPYC 9755, Intel Xeon)."]}